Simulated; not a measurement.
{"subject": "Segregation of Mg to the Σ11 (113)[1-10] symmetric tilt boundary of Mo (bcc)", "series": ["Guests at the Σ11 (113)[1-10] symmetric tilt boundary of Mo (bcc), in which the guest changes", "Mg at the grain boundaries of Mo (bcc), in which the boundary changes", "Mg at the Σ11 (113)[1-10] symmetric tilt boundary of bcc metals, in which the host changes"], "method": "Plane-wave PAW r²SCAN in our DFT code, at a cutoff of 450 eV, with no spin–orbit coupling, zero-point energy or entropy. The periodic cell has 168 sites and one guest for every 0.99 nm² of the boundary, 10.0 Å from its images. Its size is fixed, and its second boundary, whose atoms are held, is 13.6 Å away. The learned potential PET-MAD proposed forms at the boundary from 31 starts. r²SCAN relaxed 7 of those forms, mostly the likeliest to be lowest. The perfect crystal, in a cell of 128 sites, was searched likewise. The starts had the guest both on sites and in holes, and an atom that it replaces goes to the perfect crystal. A guest beside a vacancy wasn't tried, and a large one may lie lower there. Relaxations ran to 0.015 eV/Å, looser than the program's default, on 4 k-points with a Gaussian smearing of 0.25 eV. Each energy is a single point on 22 k-points, at a smearing of 0.15 eV, with a search for lower electronic states, extrapolated to no smearing. In those the program solves a few k-points and interpolates to the rest, which isn't its default, and the search's trials take a coarser mesh. The other cells' meshes are about as dense. The other methods are such single points on r²SCAN's lowest structures, scaled to their own volume of Mo: PBEsol (300 eV, lengths × 0.9932) and RPBE (300 eV, lengths × 1.008). Neighbours are an element's atoms up to 1.25 times as far as its nearest. A segregation energy is a form's energy less that of the guest's lowest form in the perfect crystal, so a negative one means that the boundary binds it. Whether the guest would dissolve or precipitate isn't tested.", "known_errors": "In our tests on 14 cases in metals, twice the area moved the lowest segregation energy by 0.04 eV on average (6% of the mean size, and at most 0.20 eV), and the change in the work of separation by 0.05 eV on average (5% of the mean size, and at most 0.39 eV). Harder searches on other potentials found a form over 0.05 eV lower, in the bulk or at the boundary, in none of 40 random cases, and on the faces in 1 of 40.", "lab_check": "This sort missed its lab check, of segregation energies in metals. Differences between guests' enthalpies in one metal were off by 0.43 eV, or 139% of their measured size. The median of three of our higher-energy boundaries stood for a polycrystal. Ours is the lowest site's energy at 0 K, while a measurement is made hot, and averages over many sites.", "clean_boundary": {"method": "r²SCAN", "crystal": "bcc", "sigma": 11, "disorientation_deg": 50.48, "energy_J_m2": 2.032, "excess_volume_A": 0.28, "work_of_separation_J_m2": 4.6, "roomiest_hole_radius_A": 2.22, "roomiest_hole_radius_in_the_bulk_A": 1.76, "repeat_in_coincidence_cells": 1, "found_by": "A search of 5,109 trials on interatomic potentials, ranked by the learned PET-MAD, varied the grains' slide, the boundary's number of atoms and its repeat, at the crystal's composition. r²SCAN relaxed the lowest candidates, and this is the lowest of those that ended soundly, or the simplest that ties with it."}, "in_the_perfect_crystal": [{"form": "in place of Mo", "r²SCAN": {"site_without_the_guest": {"neighbours": "14 Mo at a mean 2.91 Å", "Voronoi_volume_A3": 15.6}, "guest_to_neighbours_A": {"Mo": [2.78, 2.78, 2.78, 2.78, 2.78, 2.78, 2.78, 2.78, 3.12, 3.12, 3.12, 3.12, 3.12, 3.12]}, "guest_Voronoi_volume_A3": 16.1, "largest_move_of_the_host_A": 0.05, "guest_Bader_charge_e": 1.56}}], "at_the_boundary": [{"form": "in place of Mo, 0.4 Å from the plane (the roomiest site)", "such_places_per_nm2": 3.04, "r²SCAN": {"site_without_the_guest": {"neighbours": "10 Mo at a mean 3.01 Å", "Voronoi_volume_A3": 19.8}, "guest_to_neighbours_A": {"Mo": [2.8, 3.03, 3.03, 3.04, 3.09, 3.15, 3.17, 3.17, 3.19, 3.21, 3.21, 3.25, 3.26, 3.29, 3.29]}, "guest_Voronoi_volume_A3": 20.6, "largest_move_of_the_host_A": 0.16, "guest_Bader_charge_e": 1.57, "segregation_energy_eV": -1.16}}, {"form": "in place of Mo, 2.7 Å from the plane", "such_places_per_nm2": 3.04, "r²SCAN": {"site_without_the_guest": {"neighbours": "14 Mo at a mean 2.96 Å", "Voronoi_volume_A3": 16.7}, "guest_to_neighbours_A": {"Mo": [2.77, 2.78, 2.78, 2.78, 2.88, 2.88, 2.95, 2.95, 3.0, 3.12, 3.23, 3.23, 3.3, 3.34]}, "guest_Voronoi_volume_A3": 17.6, "largest_move_of_the_host_A": 0.15, "guest_Bader_charge_e": 1.56, "segregation_energy_eV": -0.2}}, {"form": "in place of Mo, 3.1 Å from the plane", "such_places_per_nm2": 3.04, "r²SCAN": {"site_without_the_guest": {"neighbours": "14 Mo at a mean 2.93 Å", "Voronoi_volume_A3": 16.0}, "guest_to_neighbours_A": {"Mo": [2.76, 2.77, 2.78, 2.78, 2.87, 2.87, 2.96, 2.96, 3.01, 3.1, 3.23, 3.24, 3.32, 3.32]}, "guest_Voronoi_volume_A3": 17.5, "largest_move_of_the_host_A": 0.59, "guest_Bader_charge_e": 1.56, "segregation_energy_eV": -0.16}}, {"form": "in place of Mo, 2.3 Å from the plane", "such_places_per_nm2": 3.04, "r²SCAN": {"site_without_the_guest": {"neighbours": "11 Mo at a mean 2.85 Å", "Voronoi_volume_A3": 16.0}, "guest_to_neighbours_A": {"Mo": [2.58, 2.71, 2.71, 2.82, 2.82, 2.95, 3.01, 3.01, 3.17, 3.18]}, "guest_Voronoi_volume_A3": 17.8, "largest_move_of_the_host_A": 0.49, "guest_Bader_charge_e": 1.53, "segregation_energy_eV": -0.12}}, {"form": "in place of Mo, 1.1 Å from the plane", "such_places_per_nm2": 3.04, "r²SCAN": {"site_without_the_guest": {"neighbours": "11 Mo at a mean 2.83 Å", "Voronoi_volume_A3": 15.8}, "guest_to_neighbours_A": {"Mo": [2.6, 2.66, 2.7, 2.7, 2.75, 2.75, 2.78, 2.92, 3.14, 3.18, 3.18, 3.21, 3.22]}, "guest_Voronoi_volume_A3": 16.2, "largest_move_of_the_host_A": 0.13, "guest_Bader_charge_e": 1.54, "segregation_energy_eV": 0.02}}, {"form": "in place of Mo, 1.5 Å from the plane", "such_places_per_nm2": 3.04, "r²SCAN": {"site_without_the_guest": {"neighbours": "11 Mo at a mean 2.80 Å", "Voronoi_volume_A3": 15.4}, "guest_to_neighbours_A": {"Mo": [2.62, 2.66, 2.7, 2.7, 2.73, 2.73, 2.75, 2.91, 2.99, 3.17, 3.17, 3.24, 3.25]}, "guest_Voronoi_volume_A3": 15.9, "largest_move_of_the_host_A": 0.11, "guest_Bader_charge_e": 1.54, "segregation_energy_eV": 0.02}}, {"form": "in place of Mo, 0.2 Å from the plane (the tightest site)", "such_places_per_nm2": 3.04, "r²SCAN": {"site_without_the_guest": {"neighbours": "11 Mo at a mean 2.77 Å", "Voronoi_volume_A3": 15.1}, "guest_to_neighbours_A": {"Mo": [2.56, 2.58, 2.69, 2.69, 2.71, 2.71, 2.77, 2.9, 2.91, 3.0, 3.0]}, "guest_Voronoi_volume_A3": 15.4, "largest_move_of_the_host_A": 0.16, "guest_Bader_charge_e": 1.52, "segregation_energy_eV": 0.1}}], "lowest_form": {"segregation_energy_eV": {"r²SCAN": -1.16, "PBEsol": -1.1, "RPBE": -1.11}, "agreement": "The methods agree on the sign. In r²SCAN, PBEsol and RPBE the boundary binds the guest. They span 0.06 eV, or 5% of the largest.", "second_code": "On the same structures and the relaxations' k-points, VASP's r²SCAN differs from our DFT code's by +0.015 eV, or 1.3% of the value."}, "cohesion": {"method": "The cell is parted at the weakest cut that was found for the clean boundary (others may be as weak) by 13 Å of vacuum, with a dipole correction, and relaxed. The change in the work of separation is the guest's energy on the faces less that in its lowest form at the boundary (Rice and Wang's measure), so a positive one strengthens it and a negative one embrittles it. This is ideal brittle parting, with no plasticity, and it matters only as far as the guest gathers there. r²SCAN relaxed 3 of the potential's forms on the faces. Some places that would also draw an added Mo atom out of the perfect crystal aren't counted for an added guest.", "lab_check": "This sort passed its lab check, of the sign of a guest's effect on cohesion in metals. Most of those measurements are loose, and the size of the change is unchecked.", "with_the_guest_in_its_lowest_form_on_or_just_under_either_face": {"form": "in place of Mo, 0.4 Å beyond the outermost plane of a face", "r²SCAN": {"site_without_the_guest": {"neighbours": "5 Mo at a mean 2.65 Å"}, "guest_off_that_site_A": 0.42, "guest_to_neighbours_A": {"Mo": [2.82, 2.91, 2.91, 3.01, 3.18, 3.18, 3.31]}, "largest_move_of_the_host_A": 0.16, "guest_Bader_charge_e": 1.23, "change_in_work_function_eV": -0.07, "segregation_energy_eV": -1.95}, "change_in_work_of_separation_eV_per_guest": {"r²SCAN": -0.79, "PBEsol": -0.92, "RPBE": -0.66}, "at_this_coverage": {"r²SCAN": {"J_m2": -0.13, "percent_of_the_clean_work": -2.8}}, "agreement": "The methods agree on the sign. In r²SCAN, PBEsol and RPBE it lowers the work of separation of the boundary. They span 0.26 eV, or 28% of the largest."}, "with_the_guest_left_where_that_cut_finds_it": {"form": "in place of Mo, 0.4 Å beneath the outermost plane of a face, though open to the vacuum", "r²SCAN": {"site_without_the_guest": {"neighbours": "8 Mo at a mean 2.83 Å"}, "guest_off_that_site_A": 0.44, "guest_to_neighbours_A": {"Mo": [2.88, 2.89, 2.92, 2.92, 2.96, 3.1, 3.1, 3.21, 3.21, 3.45]}, "largest_move_of_the_host_A": 0.16, "guest_Bader_charge_e": 1.37, "change_in_work_function_eV": -0.04, "segregation_energy_eV": -1.69}, "change_in_work_of_separation_eV_per_guest": {"r²SCAN": -0.53, "PBEsol": -0.6, "RPBE": -0.45}, "at_this_coverage": {"r²SCAN": {"J_m2": -0.09, "percent_of_the_clean_work": -1.9}}, "agreement": "The methods agree on the sign. In r²SCAN, PBEsol and RPBE it lowers the work of this parting, which isn't the easiest. They span 0.15 eV, or 25% of the largest."}}, "structure": {"about": "The lowest form at the boundary, relaxed in r²SCAN, in Å, from the guest outwards. The boundary is normal to z.", "cell": [[6.684, 7.389, 0.0], [-6.684, 7.389, 0.0], [0.0, 0.0, 27.151]], "atoms": "Mg 0.00 0.00 0.00; Mo 0.00 -2.80 0.01; Mo 2.25 2.02 -0.01; Mo -2.26 2.02 -0.01; Mo 0.00 2.75 1.30; Mo 0.00 2.81 -1.30; Mo 0.00 -1.23 -2.90; Mo 2.24 0.67 2.14; Mo -2.25 0.67 2.14; Mo 0.00 -1.30 2.91; Mo 2.25 0.72 -2.16; Mo -2.26 0.72 -2.16; Mo 2.22 -1.89 -1.45; Mo -2.22 -1.89 -1.45; Mo 2.21 -1.94 1.47; Mo -2.21 -1.95 1.47; Mo 0.00 1.36 3.49; Mo 0.00 1.43 -3.50; Mo 4.42 -0.02 0.18; Mo -4.43 -0.02 0.18; Mo 0.00 -3.89 -2.58; Mo 0.00 -3.96 2.58; Mo 2.23 3.46 2.58; Mo -2.23 3.46 2.58; Mo 2.22 3.53 -2.58; Mo -2.22 3.53 -2.58; Mo 2.23 -0.56 -4.40; Mo -2.23 -0.56 -4.40; Mo 2.23 -0.64 4.40; Mo -2.23 -0.64 4.40; Mo 2.22 4.76 0.01; Mo -2.23 4.76 0.01; Mo 2.23 -4.62 -1.30; Mo -2.23 -4.62 -1.30; Mo -2.23 -4.65 1.29; Mo 2.23 -4.65 1.29; Mo 4.46 -1.22 -2.87; Mo -4.47 -1.22 -2.87; Mo 0.00 -5.45 -0.02; Mo 4.46 -1.30 2.90; Mo -4.46 -1.30 2.90; Mo 2.23 -3.19 -3.96; Mo -2.24 -3.19 -3.96; Mo 2.23 -3.27 3.96; Mo -2.23 -3.27 3.96; Mo 0.00 5.45 1.48; Mo 0.00 5.52 -1.44; Mo 0.00 4.12 3.97; Mo 0.00 4.20 -3.96; Mo 2.23 2.08 4.91; Mo -2.23 2.08 4.91; Mo 4.44 1.37 3.48; Mo -4.44 1.37 3.48; Mo 2.22 2.16 -4.92; Mo -2.23 2.16 -4.92; Mo 0.00 0.03 5.83; Mo 0.00 0.12 -5.83; Mo 4.44 1.45 -3.51; Mo -4.45 1.45 -3.51; Mo 0.00 -2.55 -5.37; Mo 0.00 -2.63 5.37; Mo 0.00 2.73 6.31; Mo 0.00 2.81 -6.31; Mo 0.00 -6.67 -2.17; Mo 0.00 -6.73 2.13; Mo 0.00 -5.23 -4.92; Mo 0.00 -5.32 4.91; Mo 4.45 0.03 5.82; Mo -4.46 0.03 5.82; Mo 4.45 0.11 -5.83; Mo -4.46 0.11 -5.83; Mo 2.23 -1.89 -6.79; Mo -2.23 -1.89 -6.79; Mo 2.23 -1.97 6.79; Mo -2.23 -1.97 6.79; Mo 2.23 4.76 5.38; Mo -2.23 4.76 5.38; Mo 2.22 4.84 -5.37; Mo -2.23 4.84 -5.37; Mo 2.23 0.71 7.27; Mo -2.23 0.71 7.27; Mo 2.23 0.80 -7.28; Mo -2.23 0.80 -7.28; Mo 0.00 6.76 4.40; Mo 2.22 -4.57 -6.31; Mo -2.23 -4.57 -6.31; Mo 0.00 6.83 -4.40; Mo 2.22 -4.66 6.31; Mo -2.23 -4.66 6.31; Mo 0.00 -1.22 -8.21; Mo 0.00 -1.32 8.21; Mo 0.00 -3.89 -7.77; Mo 0.00 5.42 6.79; Mo 0.00 -3.98 7.76; Mo 0.00 5.50 -6.79; Mo 2.23 3.41 7.76; Mo -2.23 3.41 7.76; Mo 0.00 1.36 8.67; Mo 2.23 3.50 -7.76; Mo -2.23 3.50 -7.76; Mo 0.00 1.46 -8.69; Mo 4.45 -1.22 -8.21; Mo -4.46 -1.23 -8.21; Mo 4.45 -1.31 8.21; Mo -4.46 -1.31 8.21; Mo 0.00 -6.59 -7.28; Mo 4.45 1.36 8.67; Mo -4.46 1.36 8.67; Mo 4.45 1.46 -8.69; Mo -4.46 1.46 -8.69; Mo 0.00 -6.68 7.27; Mo 2.22 -0.58 -9.61; Mo -2.23 -0.58 -9.61; Mo 2.23 -0.69 9.63; Mo -2.23 -0.69 9.63; Mo 2.23 -3.22 -9.19; Mo -2.23 -3.22 -9.19; Mo 2.23 -3.31 9.18; Mo -2.23 -3.31 9.18; Mo 0.00 4.08 9.18; Mo 0.00 4.17 -9.19; Mo 2.22 2.07 10.08; Mo -2.23 2.07 10.08; Mo 2.22 2.16 -10.10; Mo -2.23 2.16 -10.10; Mo 0.00 -2.56 -10.67; Mo 0.00 0.09 -11.01; Mo 0.00 -0.01 11.01; Mo 0.00 -2.65 10.72; Mo 0.00 -5.23 -10.10; Mo 0.00 -5.32 10.08; Mo 0.00 6.70 9.63; Mo 0.00 2.80 11.42; Mo 0.00 6.81 -9.61; Mo 0.00 2.89 -11.47; Mo 4.45 0.09 -11.01; Mo -4.46 0.09 -11.01; Mo 4.45 -0.01 11.01; Mo -4.46 -0.01 11.01; Mo 2.22 4.83 -10.67; Mo -2.23 4.83 -10.67; Mo 2.22 4.74 10.72; Mo -2.23 4.74 10.72; Mo 2.22 -1.92 -12.09; Mo -2.23 -1.92 -12.09; Mo 2.22 0.73 12.28; Mo -2.23 0.73 12.28; Mo 2.22 -2.01 12.14; Mo -2.23 -2.01 12.14; Mo 2.22 -4.59 11.42; Mo -2.23 -4.59 11.42; Mo 2.22 0.80 -12.29; Mo -2.23 0.80 -12.29; Mo 2.22 -4.50 -11.47; Mo -2.23 -4.50 -11.47; Mo 0.00 5.47 -12.09; Mo 0.00 5.38 12.14; Mo 0.00 -1.24 -13.55; Mo 0.00 1.54 13.55; Mo 0.00 -3.88 -13.35; Mo 0.00 -6.59 -12.29; Mo 0.00 -6.66 12.28; Mo 2.22 3.51 -13.35; Mo -2.23 3.51 -13.35; Mo 4.45 -1.24 -13.55; Mo -4.46 -1.24 -13.55; Mo 4.45 1.54 13.55; Mo -4.46 1.54 13.55"}, "run_times": ["relaxations with the learned potential PET-MAD, which propose the guest's sites, 3 runs (128 to 168 atoms): 111 to 199 s each on 16 vCPUs (AMD EPYC).", "r²SCAN relaxation in our DFT code, 4 runs (128 to 129 atoms): 177 to 713 s each on 8 vCPUs (AMD EPYC).", "r²SCAN single point, with a search for lower electronic states, in our DFT code, 9 runs (128 to 168 atoms): 340 to 2,245 s each on 16 vCPUs (AMD EPYC, Intel Xeon, Intel Xeon 6975P-C).", "r²SCAN single point, with a search for lower electronic states, in our DFT code, 3 runs (128 to 168 atoms): 39 to 134 s each on one H100.", "PBEsol stresses of the perfect crystal, for its lattice, in our DFT code (1 atoms): 5 s on 16 vCPUs (AMD EPYC).", "PBEsol single point, with a search for lower electronic states, in our DFT code, 3 runs (128 to 168 atoms): 26 to 32 s each on one H100.", "PBEsol single point, with a search for lower electronic states, in our DFT code, 2 runs (128 to 168 atoms): 144 to 1,817 s each on 16 vCPUs (AMD EPYC, Intel Xeon).", "RPBE stresses of the perfect crystal, for its lattice, in our DFT code (1 atoms): 4 s on 16 vCPUs (AMD EPYC).", "RPBE single point, with a search for lower electronic states, in our DFT code, 3 runs (128 to 168 atoms): 23 to 32 s each on one H200.", "RPBE single point, with a search for lower electronic states, in our DFT code, 2 runs (128 to 168 atoms): 100 to 658 s each on 16 vCPUs (AMD EPYC, Intel Xeon).", "r²SCAN relaxation in our DFT code, 14 runs (168 to 169 atoms): 256 to 662 s each on 16 vCPUs (AMD EPYC, Intel Xeon).", "PBEsol single point, with a search for lower electronic states, in our DFT code, 2 runs (168 atoms): 22 to 42 s each on one H200.", "r²SCAN relaxation in our DFT code (168 atoms): 22 s on one H200.", "r²SCAN relaxation in our DFT code (168 atoms): 27 s on one H100.", "r²SCAN single point, with a search for lower electronic states, in our DFT code (168 atoms): 97 s on one H200.", "RPBE single point, with a search for lower electronic states, in our DFT code, 2 runs (168 atoms): 34 to 45 s each on one H100."]}